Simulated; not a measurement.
{"formula": "Ti2Cu2Al", "space_group": "P4_2/mnm", "property": "magnetic ordering temperature, exchange couplings and magnons", "method": {"name": "r²SCAN linear response, with a classical Monte Carlo", "program": "The DFT code and UppASD 6.0.2"}, "notes": ["The spins are turned slightly, with all the electrons free to relax, and the energy is mapped on E = −Σ J e·e over pairs of unit vectors, so a positive J favours parallel spins.", "The model leaves out anisotropy, which can hold a collinear order against a small gain.", "The Curie–Weiss temperature is much rougher than an ordering temperature, and can have the wrong sign where couplings compete.", "A coupling's neighbours are the number of such pairs that an atom of its first site has, on average.", "An element's sites are numbered as they come in the structure.", "The remaining notes are on the crystal's structure and ground state.", "r²SCAN can give a metal moments that are too large, or that the real one lacks, and can choose the wrong order."], "caution": "Some of these results are doubtful; see the notes after them.", "structure": {"cell": {"a": 6.735, "c": 6.393}, "sites": [["Ti", "4f", 0.1465, 0.1465, 0], ["Ti", "4g", 0.3047, 0.6953, 0], ["Cu", "8j", 0.3722, 0.3722, 0.2016], ["Al", "4d", 0, 0.5, 0.25]], "relaxed_in": "r²SCAN", "starting_structure": "a guess, made by putting other elements into a known structure and scaling its cell"}, "values": {"curie_temperature_K": null, "mean_field_temperature_K": null, "curie_weiss_temperature_K": 136, "model_keeps_the_order": false, "magnon_bandwidth_meV": null, "mean_spins_with_what_they_induce_μB": {"Ti1": 0.91}, "chief_couplings": [{"pair": "Ti1–Ti1", "distance_Å": 2.79, "neighbours": 1, "J_meV": 16.4}, {"pair": "Ti1–Ti1", "distance_Å": 4.85, "neighbours": 8, "J_meV": 1.5}, {"pair": "Ti1–Ti1", "distance_Å": 5.15, "neighbours": 2, "J_meV": -2.6}, {"pair": "Ti1–Ti1", "distance_Å": 6.39, "neighbours": 2, "J_meV": 5.2}, {"pair": "Ti1–Ti1", "distance_Å": 6.74, "neighbours": 1, "J_meV": -2.0}, {"pair": "Ti1–Ti1", "distance_Å": 6.74, "neighbours": 4, "J_meV": 0.1}, {"pair": "Ti1–Ti1", "distance_Å": 8.21, "neighbours": 4, "J_meV": -1.2}, {"pair": "Ti1–Ti1", "distance_Å": 9.29, "neighbours": 2, "J_meV": -1.4}, {"pair": "Ti1–Ti1", "distance_Å": 9.29, "neighbours": 8, "J_meV": 0.3}]}, "ground_state": {"method": "r²SCAN", "program": "dft", "energy_above_hull_meV_per_atom": 31, "magnetic_order": "ferromagnetic"}, "notes_on_the_results": {"notes": ["In this calculation it is a metal. The moment on Ti2 (0.22 μB) counts as induced, and not as a spin. Induced moments are by Hirshfeld's partitioning.", "All of one atom's couplings add up to: Ti1 +35.3 meV. The model fades them out between 12 and 24 Å, and each sum is of the faded ones, though the chief couplings are given whole.", "Cooled in UppASD, the model ends in a spiral or canted state, 1.4 meV per spin below this order. That gain is 7.1% of the cooled state's energy. In that state the Ti1–Ti1 pairs at 4.85 Å that are parallel in this order have a mean cosine of +0.43, and the Ti1–Ti1 pairs at 5.15 Å that are parallel in this order have a mean cosine of +0.04.", "In a classical Monte Carlo (UppASD) the cooled state orders at 65 K, against 148 K in mean field. Since that state isn't the collinear order that was calculated, neither of its temperatures is given as a value. Couplings from small turns may not hold so far from the calculated order, so they suggest only that turning some spins would lower it. Moments this small change their size as they turn, which the model leaves out, so the temperatures may be wrong by a factor of two or more.", "The response is on a k-mesh of 432 points, with a smearing of 0.1 eV.", "A metal's distant couplings converge slowly. In our test on 142 metals of up to 16 atoms, by the force theorem, a k-mesh 1.5 times as fine, with the couplings faded out by 36 Å, changed the mean-field temperature by a median 1%. It changed those stiffnesses and magnon speeds that we would give as values by a median 3%, and one in ten by over 14%, and it reversed the order's stability against small turns in 9 of the metals."]}, "run_times": {"this_property": ["r²SCAN single point (20 atoms, 48 k-points, spin-polarised, light settings): 23 s on 4 vCPUs (Intel Xeon).", "r²SCAN single point with exchange couplings (20 atoms, 432 k-points, spin-polarised): 30 min on 16 vCPUs (Intel Xeon).", "UppASD, classical Heisenberg Monte Carlo temperature scan with the model's ground state (4 spins and 1,582 couplings per cell, supercells of some thousands of spins): 12 min on 2 vCPUs (AMD EPYC).", "Together these used 8.3 vCPU-hours."]}}